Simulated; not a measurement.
{"reaction": "BBr3 + SiH4 → BBr2SiH3 + HBr", "what": "Silylation in the gas: the SiH3 of SiH4 takes the place of Br on B, and that leaves with its H.", "about": "One reaction of two uncharged molecules in the gas. The first is a precursor for atomic layer or chemical vapour deposition, a fragment of one or the product of its earlier exchanges, and the other a co-reactant, etchant, by-product or radical that it may meet. Such reactions run where doses overlap, and are only analogues of those on a surface. The reaction was listed by rule, so the same pair may react faster in another way, and its molecules may never have been made. Each is taken as a monomer, though some, such as BH3 and many of Al's, dimerise. Formulas show which atoms are joined, and no multiple bonds.", "method": {"program": "PySCF 2.15.1, in Gaussian basis sets with density fitting. Elements beyond Kr have scalar-relativistic core potentials, and lighter ones no relativity.", "search": "The learned potential OrbMol-v2 searched each molecule's shapes, conformers and spins. It sought the path from random guesses with the bonds half made, and by drawing the free molecules together, and followed each saddle down on both sides. Isomers of one complex are taken to interconvert freely.", "structures": "The lowest few forms of each molecule and the lowest path's saddles were relaxed in ωB97X-D3(BJ), in def2-TZVP with def2-SVP on C and H. So were that path's intermediates, and the reactants' complex and the deepest one where the potential binds them by over 34 kJ/mol, in one whole spin. That functional also gave the harmonic vibrations (by finite differences), the dipoles, the Mayer bond orders and the Hirshfeld charges, whose free atoms are spherical, spin-restricted Hartree–Fock ones.", "energies": "Single points on those structures in def2-TZVPD, with no counterpoise correction. ωB97M-V is the main method, and each molecule has the spin that is lowest in it. Open shells are unrestricted, and so is a singlet saddle, pair's complex or molecule with a partly filled d shell, where ωB97X-D3(BJ) finds that lower. Those states were tested for stability only in that functional, from which the others start. The d⁰ molecules of Cr, Ru and Os were tested too, unless a doubt says otherwise, but are taken as open shells only where all four functionals prefer that by 8 kJ/mol or more, since exact exchange favours it. Other singlet molecules are restricted and untested. r²SCAN has no exact exchange, and usually puts barriers too low. Spin–orbit coupling is left out, but for the levels of free O, OH and halogen atoms, which are from separate first-order PBE0 runs in our DFT code.", "CCSD(T)": "On restricted Hartree–Fock orbitals with a frozen core, in def2-TZVPP, plus MP2's change on going to def2-QZVPP. It isn't extrapolated to a complete basis. Transition metals' outer s and p shells, and the d shells of Ga to Br and In to I, are correlated in these valence bases with no counterpoise correction, which overbinds their saddles and complexes (by up to 26 kJ/mol, or 39%, in a few tests in MP2).", "thermal_terms": "Ideal gases at 1 bar, of rigid rotors with unscaled harmonic vibrations, each in one conformer. The entropy of modes under about 100 cm⁻¹ is damped by Grimme's formula. All the methods share these terms.", "rates": "Transition-state theory from the free reactants over each saddle, with Eckart's tunnelling. That is in series with their meeting, as hard spheres 5 Å across, and with the products' parting, by detailed balance with such a meeting (or for a single product, with its falling apart at kT/h). They're forward rates, in the limit of high pressure, with any complex in a steady state. An error of 10 kJ/mol changes one eightfold at 300 °C. The shared entropies' error can be tenfold too, and isn't in the spread."}, "known_errors": ["Against measurements on small molecules, ωB97M-V missed three of our five marks. Its reaction enthalpies are off by 7 kJ/mol on average (8%) in 27 cases with no transition metal, which passed, and by 20 (24%) in 14 with one, which missed. Its 16 rates of abstraction are off threefold on average, which passed. Its 12 other rates are off twentyfold, and their changes between like cases by 106%, which missed. The worst are its only two of transition metals: Ti(NMe2)4 with NH3 is ten million times too slow, for no known reason, and Fe(CO)4 with H2, which changes spin, 20,000 times too fast. Its 20 activation energies are off by 7 kJ/mol (42%), which missed. In that order CCSD(T), which lacks that Ti case, is off by 6%, 16%, elevenfold, eightfold and 21%. Four more cases have no calculated rate. Nearly all the rates are of silanes and germanes, and none is of Mo, W, Ru, Rh or Ir, nor of an exchange between centres, a silylation, an addition to an oxo or a transfer of O.", "In 47 random cases with a rate, most of them small, a separate search from other random starts gave one over ten times higher in 1 (2%), by 300,000 times, and over ten times lower in 2.", "DFT refines only the potential's lowest saddle for a stage, unless that fails. "], "molecules": {"BBr3": {"spin": "singlet", "reacting_bonds": ["B–Br 1.89 Å, order 1.38"], "charges_e": ["B +0.09"], "dipole_D": 0.0, "symmetry_number": 6}, "SiH4": {"spin": "singlet", "reacting_bonds": ["H–Si 1.48 Å, order 0.96"], "dipole_D": 0.0, "symmetry_number": 12}, "BBr2SiH3": {"spin": "singlet", "reacting_bonds": ["B–Si 2.01 Å, order 0.97"], "charges_e": ["B +0.03"], "dipole_D": 0.44, "symmetry_number": 2}, "HBr": {"spin": "singlet", "reacting_bonds": ["H–Br 1.42 Å, order 0.99"], "dipole_D": 0.95, "symmetry_number": 1}}, "reaction_enthalpy_at_298_K_kJ_mol": {"ωB97M-V": 78.7, "PW6B95-D3(BJ)": 77.3, "PBE0-D3(BJ)": 72.5, "r²SCAN-D4": 77.5, "CCSD(T)": 76.4, "range": "6.2 kJ/mol, 8% of their mean size", "signs": "agree"}, "of_which_zero_point_kJ_mol": -2.9, "reaction_entropy_at_298_K_J_mol_K": 23.9, "ωB97M-V_reaction_free_energy_at_1_bar_kJ_mol": {"100 °C": 70.1, "200 °C": 68.0, "300 °C": 65.8, "400 °C": 63.5}, "paths": [{"whole_spin": "singlet", "tries": 192, "path": "The lowest found. A lower one may exist.", "stages": [{"saddle_between": "the reactants' complex and the products' complex, by descents in DFT", "imaginary_mode_cm-1": "701i", "enthalpy_over_the_free_reactants_at_298_K_kJ_mol": {"ωB97M-V": 154.8, "PW6B95-D3(BJ)": 143.3, "PBE0-D3(BJ)": 125.7, "r²SCAN-D4": 129.4, "CCSD(T)": 153.1, "range": "29.1 kJ/mol, 21% of their mean size", "signs": "agree"}, "of_which_zero_point_kJ_mol": -0.9, "entropy_at_298_K_J_mol_K": -129.8, "parting": ["B–Br 2.39 Å, order 0.58", "H–Si 1.97 Å, order 0.18"], "forming": ["B–Si 2.10 Å, order 0.77", "H–Br 1.62 Å, order 0.50"], "other_bonds_between_the_two": ["B–H 1.44 Å, order 0.23"], "charge_on_the_first_reactants_atoms_e": -0.14, "structure_Å": "Br 0.00 0.00 0.00; B 1.87 -0.72 -1.31; Br 2.63 -2.19 -0.33; Br 2.89 0.87 -1.66; Si 1.06 -1.44 -3.11; H 0.18 -2.61 -2.91; H 2.33 -1.83 -3.77; H 0.43 -0.65 -1.42; H 0.36 -0.38 -3.88"}]}], "rates": {"°C": [100, 200, 300, 400], "log10_rate_constant_cm3_per_molecule_and_s": {"ωB97M-V": [-34.8, -30.1, -27.0, -24.8], "PW6B95-D3(BJ)": [-33.2, -28.8, -25.9, -23.9], "PBE0-D3(BJ)": [-30.7, -26.9, -24.3, -22.5], "r²SCAN-D4": [-31.2, -27.3, -24.7, -22.8], "CCSD(T)": [-34.5, -29.9, -26.8, -24.6], "range": [4.1, 3.2, 2.7, 2.3]}, "ωB97M-V_log10_chance_per_collision": [-25.4, -20.7, -17.7, -15.5], "ωB97M-V_limited_at_300_°C_by": "a saddle", "ωB97M-V_tunnelling_factor_at_the_highest_saddle": [1.4, 1.2, 1.1, 1.1]}, "run_times": ["search over shapes, conformers and spins, with the learned potential OrbMol-v2, 4 runs (2 to 7 atoms): 13 to 15 s each on 4 vCPUs (AMD EPYC, Intel Xeon).", "ωB97X-D3(BJ) relaxations and vibrations, and single points in four functionals, in PySCF, 2 runs (4 to 7 atoms): 130 to 135 s each on 8 vCPUs (AMD EPYC, Intel Xeon).", "ωB97X-D3(BJ) relaxations and vibrations, and single points in four functionals, in PySCF, 2 runs (2 to 5 atoms): 10 to 24 s each on 4 vCPUs (AMD EPYC).", "search for a reaction's path, with the learned potential OrbMol-v2, 2 runs (9 atoms): 160 to 416 s each on 16 vCPUs (AMD EPYC).", "ωB97X-D3(BJ) saddle search and vibrations, and single points in four functionals, in PySCF (9 atoms): 1,624 s on 8 vCPUs (Intel Xeon).", "CCSD(T) in a triple-zeta basis, and MP2 in that and a quadruple-zeta one, in PySCF (9 atoms): 831 s on 16 vCPUs (AMD EPYC).", "CCSD(T) in a triple-zeta basis, and MP2 in that and a quadruple-zeta one, in PySCF, 2 runs (4 to 7 atoms): 186 to 247 s each on 8 vCPUs (AMD EPYC).", "CCSD(T) in a triple-zeta basis, and MP2 in that and a quadruple-zeta one, in PySCF, 2 runs (2 to 5 atoms): 6 to 38 s each on 4 vCPUs (AMD EPYC)."]}